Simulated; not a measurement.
{"formula": "RbLuSe4", "space_group": "P4/nbm", "property": "band gap", "method": {"name": "HSE06, without phonons or spin–orbit coupling, but for the values that name the coupling", "program": "dft", "known_error": "In our tests on 150 semiconductors to which it gave 1 to 4 eV, HSE06 missed the measured gap by 0.3 eV on average, and was up to about 1 eV too narrow in ionic ones."}, "notes": ["HSE06's band edges were sought on its k-mesh, at points where the ground state's bands lie at or near their edges, and where its own levels pointed to a narrower gap. So a place that symmetry doesn't fix is usually taken from those bands, and is only rough.", "Coordinates of k are in the reciprocal axes of the conventional cell."], "structure": {"origin_choice": 2, "cell": {"a": 6.183, "c": 8.446}, "sites": [["Rb", "2a", 0.25, 0.25, 0], ["Lu", "2b", 0.25, 0.25, 0.5], ["Se", "8m", 0.1125, 0.8875, 0.303]], "relaxed_in": "r²SCAN+rVV10", "starting_structure": "a guess, made by putting other elements into a structure that a learned potential had relaxed, and scaling its cell"}, "values": {"band_gap_eV": 1.13, "gap_type": "indirect", "valence_top_at": "Γ", "conduction_bottom_at": "near k = (0.27, 0.27, 0.03)", "least_direct_gap_eV": 2.07, "least_direct_gap_at": "Γ", "band_gap_with_spin_orbit_eV": 1.11}, "ground_state": {"method": "r²SCAN+rVV10", "program": "dft", "energy_above_hull_meV_per_atom": 8, "band_gap_eV": 0.63, "magnetic_order": "none"}, "notes_on_the_results": {"notes": ["The gap with spin–orbit coupling is HSE06's, less the 0.02 eV that the coupling takes from the gap in r²SCAN on this structure."]}, "run_times": {"this_property": ["HSE06 single point with band energies (12 atoms, 54 k-points, bands at 6 k-points): 60 s on 16 vCPUs (Intel Xeon).", "r²SCAN single point, 2 runs (12 atoms): 12 s (36 k-points) and 25 s (108 k-points) on 4 vCPUs (Intel Xeon).", "r²SCAN single point with band energies (12 atoms, 72 k-points, bands at 62 k-points): 16 s on 16 vCPUs (Intel Xeon).", "r²SCAN single point with band energies, 2 runs (12 atoms, 72 k-points): 23 s (bands at 11 k-points) and 26 s (bands at 14 k-points) on 4 vCPUs (Intel Xeon).", "r²SCAN+SOC single point with band energies (12 atoms, 54 k-points, with a search for the band edges over many further k-points): 19 s on 16 vCPUs (Intel Xeon).", "Together these used 31 vCPU-minutes.", "Of these, the runs added for a study of the band edges with spin–orbit coupling (methods run: r²SCAN, r²SCAN+SOC) used 15 vCPU-minutes.", "A calculation may also rest on runs that weren't added for it."]}}